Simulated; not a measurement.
{"material": "Pnma Sb₂S₃(100) on P4/nmm SmSF(001)", "family": "junctions of semiconductors and insulators", "design": {"substrate": "SmSF", "film": "Sb2S3", "fit": 1}, "method": "One abrupt interface between two stoichiometric slabs in vacuum, at 0 K, with the film strained to the substrate. Indices are on the axes of each space group's standard setting. Each crystal was relaxed beforehand in r²SCAN+rVV10 in VASP. The learned potential PET-MAD ranked its faces and endings, and with D3 chose the arrangement, and but for magnetic metals and some other magnets set the film's thinning and inner displacements and each slab's far face, which DFT holds as they are. r²SCAN+rVV10 in our DFT code (PAW, 480 eV, dipole correction) relaxed up to 6 Å on each side of the interface, and the same atoms of each slab alone, for up to three pairs of endings. The values are those of the pair with the highest work of separation less the cost of its two cuts, which is the potential's less what the bare slabs gain in DFT. Band edges are those of the unstrained bulk crystals in HSE06, plus any spin–orbit shift from r²SCAN in VASP, lined up by the atoms' potentials in each slab's middle, and followed to the interface along any field there.", "check_against_measurements": {"summary": "The valence offsets were compared with published measurements on 103 pairs, whatever face was measured, and the conduction offsets on 40, many of them derived from measured gaps. They were 0.91 and 0.93 eV off (root mean square). Half of the valence offsets were within 0.38 eV, but 19 missed by over 1 eV, and the worst by 3.9 eV. Sorted afterwards, those with a face that is said to be made neutral by a partly filled plane, or with a warning of a field, did no better than predicting no change, and those with a gap of over 6 eV were about 1.2 eV off. The work and the dipole are unchecked. About a fifth of the library was added after this comparison: most of its magnets, ordered alloys and semimetals, every crystal of over 24 atoms, and those with Pr, Nd or a noble gas.", "properties": {"valence offset": {"bar": "missed, with a mean error in a change of 0.92 eV, against a bar of 0.35 and 1.76 for predicting no change", "least_change_taken_as_resolved": "0.95 eV"}, "conduction offset": {"bar": "missed, with a mean error in a change of 0.70 eV, against a bar of 0.35 and 1.42 for predicting no change", "least_change_taken_as_resolved": "0.95 eV"}}}, "known_limit": "Where our DFT code holds a lanthanide's 4f shell in the core, it uses pslibrary's PAW files with an added f projector. That projector was set by agreement with VASP, so a repeat in VASP isn't wholly independent.", "warnings": ["The 4f electrons of Sm are held in the core, as for a trivalent atom, by pslibrary's PAW files with an added f projector that was set by agreement with VASP.", "Nothing tests how far the two crystals would react in time, or whether this interface could be grown. Other faces, endings or oxygen contents can give very different values."], "substrate": {"formula": "SmSF", "space_group": "P4/nmm", "lattice_lengths_A": [3.866, 3.866, 6.854], "face": "(001)", "cells_in_the_ending": 1, "outer_planes_before_relaxing": "S, Sm at 0.9 Å, F₂ at 2.4 Å", "on_the_relaxed_bare_face": "each element's outermost atom lies at a depth of 0.0 Å for S, 0.9 Å for Sm and 2.5 Å for F", "hse06_gap_eV": 2.04, "r2scan_rvv10_gap_without_spin_orbit_coupling_eV": 1.6, "spin_orbit_coupling_included": true, "bare_ionisation_energy_eV": 7.12, "bare_electron_affinity_eV": 5.09}, "film": {"formula": "Sb2S3", "space_group": "Pnma", "lattice_lengths_A": [11.443, 3.839, 11.22], "face": "(100)", "cells_in_the_ending": 1, "outer_planes_before_relaxing": "S, SbS at 0.8 Å, SbS at 1.9 Å, SbS at 2.8 Å", "on_the_relaxed_bare_face": "each element's outermost atom lies at a depth of 0.0 Å for S and 0.7 Å for Sb", "note": "The lattice lengths are the unstrained crystal's, and the bare levels the strained film's.", "hse06_gap_eV": 1.78, "r2scan_rvv10_gap_without_spin_orbit_coupling_eV": 1.47, "spin_orbit_coupling_included": true, "bare_ionisation_energy_eV": 5.82, "bare_electron_affinity_eV": 4.03}, "fit": "1 cell of Sb₂S₃(100) on 3 of SmSF(001), with [010] along [100], in 44.8 Å² and 94 atoms; the film is strained by +3.4% and +0.7% in the plane and −1.3% along its normal", "values": {"valence_offset_eV": 0.83, "conduction_offset_eV": 0.58, "work_of_separation_J_per_m2": 0.36, "shortest_distance_across_A": 2.96, "interface_dipole_eV": -0.47, "alignment": "staggered (type II), with the lower conduction edge in SmSF and the higher valence edge in Sb₂S₃"}, "standard_errors": {}, "definitions": {"valence_offset_eV": "The film's valence edge less the substrate's.", "conduction_offset_eV": "The film's conduction edge less the substrate's.", "work_of_separation_J_per_m2": "The energy to part the interface into two relaxed slabs, with the film still strained.", "shortest_distance_across_A": "The shortest distance between an atom of the substrate and one of the film.", "interface_dipole_eV": "How far joining raises the film's levels against the substrate's, from where a common vacuum level puts them."}, "search": ["the learned potential PET-MAD, with D3's dispersion, relaxed 32 placings, and has a work of separation of 0.40 J/m² for this one", "SmSF ends, before relaxing and in one cell of its face, in S, Sm at 0.9 Å, F₂ at 2.4 Å", "Sb₂S₃ ends, before relaxing and in one cell of its face, in S, SbS at 0.8 Å, SbS at 1.9 Å, SbS at 2.8 Å", "the potential has no spin, and was given Y in place of Sm"], "other_endings": [], "bonding": "shortest distance across 2.96 Å (Sb–S, the film's atom first); contacts within 1.17 times their covalent radii and 0.7 Å of both atoms' shortest: S–Sm 2.2 per nm² at 3.01 Å", "structure": {"cell_A": [[3.866, 0.0, 0.0], [0.0, 11.599, 0.0], [0.0, 0.0, 56.0]], "symbols": "S Sm F F Sm S S Sm F F Sm S S Sm F F Sm S S Sm F F Sm S S Sm F F Sm S S Sm F F Sm S S Sm F F Sm S S Sm F F Sm S S Sm F F Sm S S Sb S S Sb Sb S S Sb S S Sb S S Sb Sb S S Sb S S Sb S S Sb Sb S S Sb S S Sb S S Sb Sb S S Sb S", "substrate_atoms": 54, "positions_from_the_learned_potential_A": [[1.94, 0.0, 6.87], [0.01, 1.93, 7.8], [0.01, 11.6, 9.3], [1.94, 1.93, 9.3], [1.93, 0.0, 10.83], [0.0, 1.93, 11.63], [1.93, 0.0, 13.65], [0.0, 1.93, 14.51], [0.0, 0.0, 16.07], [1.93, 1.93, 16.07], [1.93, 0.0, 17.63], [0.0, 1.93, 18.48], [1.93, 0.0, 20.5], [0.0, 1.94, 21.34], [0.0, 11.56, 22.82], [1.93, 1.92, 22.83], [1.93, 11.58, 24.33], [3.87, 1.85, 25.2], [1.94, 3.87, 6.87], [0.01, 5.8, 7.8], [0.01, 3.87, 9.3], [1.94, 5.8, 9.3], [1.93, 3.87, 10.83], [0.0, 5.8, 11.63], [1.93, 3.87, 13.65], [0.0, 5.8, 14.51], [0.0, 3.87, 16.07], [1.93, 5.8, 16.07], [1.93, 3.87, 17.63], [0.0, 5.8, 18.48], [1.93, 3.87, 20.5], [3.87, 5.78, 21.33], [0.0, 3.87, 22.88], [1.94, 5.82, 22.85], [1.93, 3.81, 24.48], [3.86, 5.88, 25.21], [1.94, 7.73, 6.87], [0.01, 9.66, 7.8], [0.01, 7.73, 9.3], [1.94, 9.67, 9.3], [1.93, 7.73, 10.83], [0.0, 9.67, 11.63], [1.93, 7.73, 13.65], [0.0, 9.67, 14.51], [0.0, 7.73, 16.07], [1.93, 9.67, 16.07], [1.93, 7.73, 17.63], [0.0, 9.67, 18.48], [1.93, 7.73, 20.5], [3.87, 9.67, 21.28], [0.0, 7.76, 22.82], [1.93, 9.67, 22.83], [1.93, 7.78, 24.28], [3.87, 9.64, 25.29], [3.86, 9.28, 49.13], [1.93, 10.97, 48.48], [1.93, 6.37, 48.42], [3.86, 1.24, 47.42], [3.86, 7.51, 47.28], [1.93, 3.53, 46.52], [1.93, 10.11, 46.2], [3.86, 4.87, 45.52], [3.86, 0.26, 45.17], [1.93, 2.04, 44.52], [3.87, 7.78, 43.52], [1.93, 6.02, 42.86], [1.93, 10.61, 42.6], [0.0, 4.23, 41.8], [3.86, 9.35, 41.56], [1.93, 1.87, 40.85], [1.93, 6.98, 40.6], [0.0, 0.6, 39.81], [3.86, 5.2, 39.54], [1.93, 3.43, 38.9], [3.87, 9.23, 37.86], [1.93, 11.0, 37.22], [1.94, 6.41, 36.95], [3.86, 1.19, 36.15], [0.0, 7.67, 35.9], [1.93, 3.54, 35.2], [1.94, 10.04, 34.96], [3.86, 4.81, 34.15], [0.0, 0.23, 33.89], [1.93, 1.98, 33.23], [0.0, 7.8, 32.23], [1.96, 5.93, 31.49], [1.94, 10.64, 31.25], [0.01, 4.32, 30.43], [0.0, 9.07, 30.15], [1.94, 1.14, 29.84], [1.94, 7.21, 29.34], [0.01, 0.42, 28.41], [0.0, 5.2, 28.05], [1.94, 3.65, 27.35]], "relaxed_positions_A": [[1.94, 0.0, 6.87], [0.01, 1.93, 7.8], [0.01, 11.6, 9.3], [1.94, 1.93, 9.3], [1.93, 0.0, 10.83], [0.0, 1.93, 11.63], [1.93, 0.0, 13.65], [0.0, 1.93, 14.51], [0.0, 0.0, 16.07], [1.93, 1.93, 16.07], [1.93, 0.0, 17.63], [0.0, 1.93, 18.48], [1.93, 0.0, 20.5], [-0.0, 1.94, 21.38], [-0.0, 11.55, 22.88], [1.93, 1.92, 22.89], [1.93, 11.58, 24.42], [3.87, 1.85, 25.31], [1.94, 3.87, 6.87], [0.01, 5.8, 7.8], [0.01, 3.87, 9.3], [1.94, 5.8, 9.3], [1.93, 3.87, 10.83], [0.0, 5.8, 11.63], [1.93, 3.87, 13.65], [0.0, 5.8, 14.51], [0.0, 3.87, 16.07], [1.93, 5.8, 16.07], [1.93, 3.87, 17.63], [0.0, 5.8, 18.48], [1.93, 3.87, 20.5], [3.87, 5.79, 21.37], [-0.0, 3.87, 22.94], [1.93, 5.8, 22.92], [1.93, 3.82, 24.54], [3.87, 5.86, 25.35], [1.94, 7.73, 6.87], [0.01, 9.66, 7.8], [0.01, 7.73, 9.3], [1.94, 9.67, 9.3], [1.93, 7.73, 10.83], [0.0, 9.67, 11.63], [1.93, 7.73, 13.65], [0.0, 9.67, 14.51], [0.0, 7.73, 16.07], [1.93, 9.67, 16.07], [1.93, 7.73, 17.63], [0.0, 9.67, 18.48], [1.93, 7.73, 20.5], [3.87, 9.67, 21.33], [0.0, 7.75, 22.89], [1.93, 9.66, 22.9], [1.93, 7.77, 24.41], [3.87, 9.64, 25.43], [3.86, 9.36, 49.26], [1.93, 11.04, 48.61], [1.93, 6.45, 48.55], [3.86, 1.32, 47.54], [3.86, 7.59, 47.4], [1.93, 3.61, 46.65], [1.93, 10.19, 46.33], [3.86, 4.95, 45.65], [3.86, 0.33, 45.3], [1.92, 2.12, 44.65], [3.86, 7.86, 43.64], [1.93, 6.1, 42.98], [1.92, 10.69, 42.73], [-0.0, 4.31, 41.92], [3.86, 9.42, 41.68], [1.93, 1.95, 40.98], [1.93, 7.06, 40.73], [-0.0, 0.68, 39.94], [3.86, 5.28, 39.67], [1.93, 3.51, 39.02], [3.86, 9.31, 37.99], [1.93, 11.08, 37.35], [1.93, 6.49, 37.08], [3.86, 1.27, 36.28], [-0.0, 7.74, 36.02], [1.93, 3.62, 35.33], [1.93, 10.12, 35.09], [3.86, 4.89, 34.28], [-0.0, 0.31, 34.02], [1.93, 2.06, 33.36], [0.0, 7.88, 32.37], [1.96, 6.0, 31.65], [1.94, 10.7, 31.38], [0.01, 4.37, 30.62], [0.01, 9.14, 30.27], [1.94, 1.2, 29.94], [1.94, 7.26, 29.49], [0.0, 0.45, 28.53], [0.0, 5.18, 28.23], [1.93, 3.63, 27.54]], "largest_force_eV_per_A": 0.077}, "run_times": ["structure search with the learned potential PET-MAD and D3 (94 atoms): 245 s on 16 vCPUs (AMD EPYC).", "r²SCAN+rVV10 potentials and edges of a bulk crystal in our DFT code, 2 runs (6 to 20 atoms): 4 to 6 s each on 16 vCPUs (AMD EPYC).", "HSE06 band edges of a bulk crystal in our DFT code (6 atoms): 72 s on 16 vCPUs (Intel Xeon).", "HSE06 band edges of a bulk crystal in our DFT code (20 atoms): 18 s on 16 vCPUs (AMD EPYC).", "r²SCAN+rVV10 relaxation of a slab in our DFT code, 3 runs (40 to 94 atoms): 27 to 207 s each on 16 vCPUs (AMD EPYC).", "r²SCAN+rVV10 single point of a slab in our DFT code, 3 runs (40 to 94 atoms): 17 to 102 s each on 16 vCPUs (AMD EPYC)."]}